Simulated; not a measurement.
{"material": "Im-3m Ta(100) on I4₁/amd BaCu₂O₂(112)", "family": "metals on semiconductors and insulators", "design": {"substrate": "BaCu2O2", "film": "Ta", "fit": 1}, "method": "One abrupt interface between two stoichiometric slabs in vacuum, at 0 K, with the film strained to the substrate. Indices are on the axes of each space group's standard setting. Each crystal was relaxed beforehand in r²SCAN+rVV10 in VASP. The learned potential PET-MAD ranked its faces and endings, and with D3 chose the arrangement, and but for magnetic metals and some other magnets set the film's thinning and inner displacements and each slab's far face, which DFT holds as they are. r²SCAN+rVV10 in our DFT code (PAW, 480 eV, dipole correction) relaxed up to 6 Å on each side of the interface, and the same atoms of each slab alone, for up to three pairs of endings. The values are those of the pair with the highest work of separation less the cost of its two cuts, which is the potential's less what the bare slabs gain in DFT. Band edges are those of the unstrained bulk crystals in HSE06, plus any spin–orbit shift from r²SCAN in VASP, lined up by the atoms' potentials in each slab's middle, and followed to the interface along any field there.", "check_against_measurements": {"summary": "The barriers were compared with published measurements on 249 pairs, whatever face was measured and with a pair's two barriers related by its measured gap, and were 0.45 eV off for electrons and 0.53 for holes (root mean square), with the largest misses on wide gaps. Their differences between two substrates under one metal beat predicting none, though for electrons only narrowly without the gaps of over 5 eV, but those between two metals on one substrate didn't: they were 0.44 eV off against 0.38, though 70% of those measured at 0.2 eV or more had the right sign. The works were compared with those of 62 pairs, mostly from liquid drops on ceramics or glass and then raised by 28% (the median by which the solid metals' calculated surface energies exceed their liquids' measured surface tensions), and were 0.76 J/m² too high on average, most of all on nitrides, SiC and diamond, and their differences were worse than predicting none (1.04 against 0.54 J/m²). The dipole is unchecked. Where two metals' barriers were calculated to differ by 0.65 eV or more, the measured difference was typically a third of that, so a ranking of metals is the calculation's, and may not hold in real contacts. The 25 electron barriers that were calculated at 0.6 eV or less, with 1.5 eV or more for holes, were 0.5 eV too low on average. About a fifth of the library was added after this comparison: most of its magnets, ordered alloys and semimetals, every crystal of over 24 atoms, and those with Pr, Nd or a noble gas. Eleven electron barriers with those metals, seven of them Cr's, were then 0.77 eV off, or 0.43 without Cr on BN, which was 2.2 eV too low. Three more were stopped unfinished.", "properties": {"electron barrier": {"bar": "missed, with an error in a change of substrate of 0.63 eV, against a bar of 0.40 and 1.31 for predicting no change", "least_change_taken_as_resolved": "0.65 eV"}, "hole barrier": {"bar": "missed, with an error in a change of substrate of 0.80 eV, against a bar of 0.40 and 1.71 for predicting no change", "least_change_taken_as_resolved": "0.8 eV"}}, "failed": {"a barrier's change between two metals on one substrate": "an error of 0.44 eV, against a bar of 0.40 and 0.38 for predicting no change", "work of separation": "an error in a change of 1.04 J/m², against a bar of 0.45 and 0.54 for predicting no change"}}, "known_limit": "Against measurements of liquid metals on crystals with a gap, this method's works of separation did worse than predicting no change. They are those of ideal, clean faces, and can be many times the measured ones, above all on diamond, SiC and nitrides. Our DFT code often warns that a k-mesh, which is shifted off Γ, lacks the crystal's symmetry. For 107 bulk crystals with that warning, the HSE06 gaps were within 0.1 eV of VASP's. Its effect on the slabs is untested.", "warnings": ["Nothing tests how far the two crystals would react in time, or whether this interface could be grown. Other faces, endings or oxygen contents can give very different values."], "caution": "Some of these results are doubtful; see the notes after them.", "substrate": {"formula": "BaCu2O2", "space_group": "I4_1/amd", "lattice_lengths_A": [5.693, 5.693, 10.027], "face": "(112)", "cells_in_the_ending": 1, "outer_planes_before_relaxing": "CuO₂, Ba₂Cu₂ at 1.6 Å (the cut goes through a plane of Cu₂O₄, and leaves it partly filled, with CuO₂)", "on_the_relaxed_bare_face": "each element's outermost atom lies at a depth of 0.0 Å for Cu, 0.0 Å for O and 1.2 Å for Ba", "hse06_gap_eV": 2.58, "r2scan_rvv10_gap_without_spin_orbit_coupling_eV": 1.58, "spin_orbit_coupling_included": true, "bare_ionisation_energy_eV": 5.71, "bare_electron_affinity_eV": 3.13}, "film": {"formula": "Ta", "space_group": "Im-3m", "lattice_lengths_A": [3.294, 3.294, 3.294], "face": "(100)", "cells_in_the_ending": 1, "outer_planes_before_relaxing": "Ta, Ta at 1.6 Å", "note": "The lattice lengths are the unstrained crystal's, and the bare levels the strained film's.", "bare_work_function_eV": 4.15}, "fit": "10 cells of Ta(100) on 2 of BaCu₂O₂(112), with [001] along [11-1], in 103.5 Å² and 190 atoms; the film is strained by −2.2% and −2.4% in the plane and +3.4% along its normal", "values": {"electron_barrier_eV": 0.67, "hole_barrier_eV": 1.92, "work_of_separation_J_per_m2": 2.85, "shortest_distance_across_A": 1.9, "interface_dipole_eV": 0.36}, "standard_errors": {}, "definitions": {"electron_barrier_eV": "The substrate's conduction edge less the Fermi level.", "hole_barrier_eV": "The Fermi level less the substrate's valence edge.", "work_of_separation_J_per_m2": "The energy to part the interface into two relaxed slabs, with the film still strained.", "shortest_distance_across_A": "The shortest distance between an atom of the substrate and one of the film.", "interface_dipole_eV": "How far joining raises the film's levels against the substrate's, from where a common vacuum level puts them."}, "search": ["the learned potential PET-MAD, with D3's dispersion, relaxed 32 placings, and has a work of separation of 2.96 J/m² for this one", "BaCu₂O₂ ends, before relaxing and in one cell of its face, in CuO₂, Ba₂Cu₂ at 1.6 Å (the cut goes through a plane of Cu₂O₄, and leaves it partly filled, with CuO₂)"], "other_endings": [], "bonding": "shortest distance across 1.90 Å (Ta–O, the film's atom first); contacts within 1.17 times their covalent radii and 0.7 Å of both atoms' shortest: Ta–O 4.8 per nm² at 1.90–2.04 Å, Ta–Cu 10.6 per nm² at 2.58–2.99 Å, Ta–Ba 1.0 per nm² at 3.85 Å", "structure": {"cell_A": [[6.429, 0.0, 0.0], [0.0, 16.101, 0.0], [0.0, 0.0, 44.8]], "symbols": "O Cu O Ba Ba Cu Cu O O Cu Cu O O Ba Ba Cu Cu O O Cu Cu O O Ba Ba Cu Cu O O Cu Cu O O Ba Ba Cu Cu O O Cu Cu O O Ba Ba Cu Cu O O Cu Cu O O Ba Ba Cu Cu O Cu O O Cu O Ba Ba Cu Cu O O Cu Cu O O Ba Ba Cu Cu O O Cu Cu O O Ba Ba Cu Cu O O Cu Cu O O Ba Ba Cu Cu O O Cu Cu O O Ba Ba Cu Cu O O Cu Cu O O Ba Ba Cu Cu O Cu O Ta Ta Ta Ta Ta Ta Ta Ta Ta Ta Ta Ta Ta Ta Ta Ta Ta Ta Ta Ta Ta Ta Ta Ta Ta Ta Ta Ta Ta Ta Ta Ta Ta Ta Ta Ta Ta Ta Ta Ta Ta Ta Ta Ta Ta Ta Ta Ta Ta Ta Ta Ta Ta Ta Ta Ta Ta Ta Ta Ta Ta Ta Ta Ta Ta Ta Ta Ta Ta Ta", "substrate_atoms": 120, "positions_from_the_learned_potential_A": [[5.76, 6.01, 7.44], [0.6, 4.77, 7.3], [2.1, 3.77, 7.35], [3.59, 5.54, 8.45], [0.25, 15.92, 8.72], [6.06, 3.55, 9.02], [1.83, 2.73, 8.77], [1.63, 1.83, 10.34], [4.84, 3.99, 10.36], [3.14, 0.82, 10.36], [6.22, 5.23, 10.74], [4.72, 16.03, 10.33], [1.45, 6.06, 10.41], [5.96, 1.96, 11.89], [2.74, 4.03, 11.86], [1.25, 7.08, 11.9], [4.45, 6.96, 11.84], [4.12, 6.04, 13.4], [0.9, -0.0, 13.4], [5.65, 5.03, 13.46], [2.43, 1.01, 13.46], [0.74, 4.03, 13.53], [3.96, 2.01, 13.53], [2.08, 6.04, 15.03], [5.3, -0.0, 15.03], [3.69, 3.02, 15.03], [0.48, 3.02, 15.03], [0.21, 2.01, 16.54], [3.42, 4.03, 16.54], [1.74, 1.01, 16.6], [4.95, 5.03, 16.6], [3.26, -0.0, 16.67], [0.05, 6.04, 16.67], [4.6, 2.01, 18.17], [1.39, 4.03, 18.17], [6.21, 7.04, 18.17], [3.0, 7.04, 18.17], [2.73, 6.04, 19.68], [5.94, -0.0, 19.68], [4.26, 5.03, 19.74], [1.04, 1.01, 19.74], [5.78, 4.03, 19.81], [2.57, 2.01, 19.81], [0.72, 6.07, 21.36], [3.89, 16.05, 21.28], [2.32, 3.06, 21.26], [5.57, 2.95, 21.24], [5.29, 1.89, 22.69], [2.05, 4.08, 22.76], [0.37, 0.89, 22.83], [3.6, 5.03, 22.89], [1.84, 15.93, 22.93], [5.15, 5.97, 23.03], [3.17, 1.94, 24.16], [6.37, 3.9, 24.29], [5.29, 7.05, 24.51], [1.75, 6.96, 25.07], [5.11, 8.57, 25.54], [0.07, 0.05, 26.1], [1.81, 3.33, 26.03], [5.76, 14.06, 7.44], [0.6, 12.82, 7.3], [2.1, 11.82, 7.35], [3.59, 13.59, 8.45], [0.25, 7.87, 8.72], [6.06, 11.6, 9.02], [1.83, 10.78, 8.77], [1.63, 9.88, 10.34], [4.84, 12.04, 10.36], [3.14, 8.87, 10.36], [6.22, 13.29, 10.74], [4.72, 7.98, 10.33], [1.45, 14.11, 10.41], [5.96, 10.01, 11.89], [2.74, 12.08, 11.86], [1.25, 15.13, 11.9], [4.45, 15.01, 11.84], [4.12, 14.09, 13.4], [0.9, 8.05, 13.4], [5.65, 13.08, 13.46], [2.43, 9.06, 13.46], [0.74, 12.08, 13.53], [3.96, 10.06, 13.53], [2.08, 14.09, 15.03], [5.3, 8.05, 15.03], [3.69, 11.07, 15.03], [0.48, 11.07, 15.03], [0.21, 10.06, 16.54], [3.42, 12.08, 16.54], [1.74, 9.06, 16.6], [4.95, 13.08, 16.6], [3.26, 8.05, 16.67], [0.05, 14.09, 16.67], [4.6, 10.06, 18.17], [1.39, 12.08, 18.17], [6.21, 15.1, 18.17], [3.0, 15.1, 18.17], [2.73, 14.09, 19.68], [5.94, 8.05, 19.68], [4.26, 13.08, 19.74], [1.04, 9.06, 19.74], [5.78, 12.08, 19.81], [2.57, 10.06, 19.81], [0.64, 14.13, 21.26], [3.92, 8.04, 21.32], [2.31, 11.1, 21.28], [5.66, 11.03, 21.29], [5.45, 10.02, 22.79], [2.03, 12.15, 22.73], [0.47, 8.93, 23.02], [3.5, 13.2, 22.93], [1.91, 7.82, 23.28], [4.91, 14.33, 23.13], [3.29, 9.93, 24.31], [0.02, 12.48, 24.28], [4.28, 14.75, 24.98], [1.86, 15.29, 24.76], [5.18, 2.1, 25.68], [0.16, 9.71, 26.32], [1.5, 11.03, 25.65], [4.96, 14.6, 37.5], [0.14, 12.99, 35.99], [4.97, 14.6, 34.29], [0.15, 12.99, 32.56], [4.98, 14.62, 30.86], [0.16, 13.03, 29.09], [4.87, 14.59, 27.49], [4.96, 11.38, 37.5], [0.14, 9.77, 35.99], [4.97, 11.38, 34.29], [0.15, 9.77, 32.56], [4.98, 11.38, 30.84], [0.15, 9.74, 29.1], [4.87, 11.48, 27.71], [4.96, 8.16, 37.5], [0.14, 6.55, 35.99], [4.97, 8.16, 34.29], [0.15, 6.55, 32.56], [4.97, 8.18, 30.89], [0.16, 6.53, 29.18], [4.89, 8.09, 27.4], [4.96, 4.94, 37.5], [0.14, 3.33, 35.99], [4.97, 4.94, 34.29], [0.15, 3.33, 32.56], [4.98, 4.95, 30.9], [0.14, 3.37, 29.14], [4.97, 5.11, 27.61], [4.96, 1.72, 37.5], [0.14, 0.11, 35.99], [4.97, 1.72, 34.29], [0.15, 0.11, 32.56], [4.98, 1.71, 30.86], [0.16, 0.1, 29.07], [4.92, 1.77, 27.48], [1.75, 14.6, 37.5], [3.36, 12.99, 35.99], [1.75, 14.6, 34.29], [3.36, 12.99, 32.56], [1.74, 14.62, 30.88], [3.35, 13.04, 29.23], [1.88, 14.67, 27.33], [1.75, 11.38, 37.5], [3.36, 9.77, 35.99], [1.75, 11.38, 34.29], [3.36, 9.77, 32.56], [1.74, 11.37, 30.87], [3.35, 9.73, 29.11], [1.81, 11.4, 27.48], [1.75, 8.16, 37.5], [3.36, 6.55, 35.99], [1.75, 8.16, 34.29], [3.36, 6.55, 32.56], [1.74, 8.16, 30.87], [3.35, 6.5, 29.24], [1.83, 7.9, 27.51], [1.75, 4.94, 37.5], [3.36, 3.33, 35.99], [1.75, 4.94, 34.29], [3.36, 3.33, 32.56], [1.74, 4.92, 30.93], [3.37, 3.37, 29.19], [1.79, 4.87, 27.32], [1.75, 1.72, 37.5], [3.36, 0.11, 35.99], [1.75, 1.72, 34.29], [3.36, 0.11, 32.56], [1.73, 1.72, 30.86], [3.32, 0.11, 29.15], [1.77, 1.91, 27.44]], "relaxed_positions_A": [[5.76, 6.01, 7.44], [0.6, 4.77, 7.3], [2.1, 3.77, 7.35], [3.59, 5.54, 8.45], [0.25, 15.92, 8.72], [6.06, 3.55, 9.02], [1.83, 2.73, 8.77], [1.63, 1.83, 10.34], [4.84, 3.99, 10.36], [3.14, 0.82, 10.36], [6.22, 5.23, 10.74], [4.72, 16.03, 10.33], [1.45, 6.06, 10.41], [5.96, 1.96, 11.89], [2.74, 4.03, 11.86], [1.25, 7.08, 11.9], [4.45, 6.96, 11.84], [4.12, 6.04, 13.4], [0.9, 0.0, 13.4], [5.65, 5.03, 13.46], [2.43, 1.01, 13.46], [0.74, 4.03, 13.53], [3.96, 2.01, 13.53], [2.08, 6.04, 15.03], [5.3, 0.0, 15.03], [3.69, 3.02, 15.03], [0.48, 3.02, 15.03], [0.21, 2.01, 16.54], [3.42, 4.03, 16.54], [1.74, 1.01, 16.6], [4.95, 5.03, 16.6], [3.26, 0.0, 16.67], [0.05, 6.04, 16.67], [4.6, 2.01, 18.17], [1.39, 4.03, 18.17], [6.21, 7.04, 18.17], [3.0, 7.04, 18.17], [2.73, 6.04, 19.68], [5.94, 0.0, 19.68], [4.26, 5.03, 19.74], [1.04, 1.01, 19.74], [5.78, 4.03, 19.81], [2.57, 2.01, 19.81], [0.73, 6.05, 21.39], [3.9, 16.03, 21.31], [2.31, 3.03, 21.29], [5.53, 2.97, 21.25], [5.28, 1.92, 22.69], [2.06, 4.03, 22.8], [0.37, 0.93, 22.76], [3.58, 5.01, 22.95], [1.82, 15.95, 22.85], [5.14, 5.94, 23.05], [3.23, 1.85, 24.23], [6.38, 3.86, 24.36], [5.33, 7.1, 24.46], [1.83, 6.94, 25.0], [5.2, 8.57, 25.56], [0.08, 0.23, 26.19], [1.88, 3.36, 26.04], [5.76, 14.06, 7.44], [0.6, 12.82, 7.3], [2.1, 11.82, 7.35], [3.59, 13.59, 8.45], [0.25, 7.87, 8.72], [6.06, 11.6, 9.02], [1.83, 10.78, 8.77], [1.63, 9.88, 10.34], [4.84, 12.04, 10.36], [3.14, 8.87, 10.36], [6.22, 13.29, 10.74], [4.72, 7.98, 10.33], [1.45, 14.11, 10.41], [5.96, 10.01, 11.89], [2.74, 12.08, 11.86], [1.25, 15.13, 11.9], [4.45, 15.01, 11.84], [4.12, 14.09, 13.4], [0.9, 8.05, 13.4], [5.65, 13.08, 13.46], [2.43, 9.06, 13.46], [0.74, 12.08, 13.53], [3.96, 10.06, 13.53], [2.08, 14.09, 15.03], [5.3, 8.05, 15.03], [3.69, 11.07, 15.03], [0.48, 11.07, 15.03], [0.21, 10.06, 16.54], [3.42, 12.08, 16.54], [1.74, 9.06, 16.6], [4.95, 13.08, 16.6], [3.26, 8.05, 16.67], [0.05, 14.09, 16.67], [4.6, 10.06, 18.17], [1.39, 12.08, 18.17], [6.21, 15.1, 18.17], [3.0, 15.1, 18.17], [2.73, 14.09, 19.68], [5.94, 8.05, 19.68], [4.26, 13.08, 19.74], [1.04, 9.06, 19.74], [5.78, 12.08, 19.81], [2.57, 10.06, 19.81], [0.64, 14.13, 21.26], [3.93, 8.02, 21.36], [2.25, 11.07, 21.28], [5.66, 11.01, 21.28], [5.44, 9.98, 22.76], [1.94, 12.12, 22.71], [0.48, 8.92, 23.0], [3.42, 13.15, 22.92], [1.95, 7.85, 23.26], [4.78, 14.29, 23.22], [3.32, 9.97, 24.33], [-0.02, 12.51, 24.31], [3.89, 14.51, 25.07], [1.62, 15.35, 24.69], [5.32, 1.87, 25.7], [0.1, 9.83, 26.38], [1.49, 11.04, 25.65], [4.96, 14.71, 37.51], [0.14, 13.09, 36.0], [4.96, 14.7, 34.3], [0.14, 13.1, 32.57], [4.98, 14.72, 30.86], [0.17, 13.14, 29.13], [4.87, 14.63, 27.5], [4.96, 11.49, 37.51], [0.14, 9.87, 36.0], [4.96, 11.48, 34.3], [0.14, 9.88, 32.57], [4.97, 11.48, 30.83], [0.15, 9.83, 29.11], [4.87, 11.59, 27.78], [4.96, 8.27, 37.51], [0.14, 6.65, 36.0], [4.96, 8.26, 34.3], [0.14, 6.66, 32.57], [4.97, 8.28, 30.87], [0.16, 6.64, 29.18], [4.87, 8.17, 27.44], [4.96, 5.05, 37.51], [0.14, 3.43, 36.0], [4.96, 5.04, 34.3], [0.14, 3.44, 32.57], [4.98, 5.04, 30.89], [0.17, 3.47, 29.2], [4.94, 5.14, 27.69], [4.96, 1.83, 37.51], [0.14, 0.21, 36.0], [4.96, 1.82, 34.3], [0.14, 0.22, 32.57], [4.97, 1.82, 30.85], [0.14, 0.2, 29.1], [4.94, 1.92, 27.57], [1.74, 14.71, 37.51], [3.35, 13.09, 36.0], [1.75, 14.7, 34.3], [3.36, 13.1, 32.57], [1.74, 14.73, 30.88], [3.32, 13.15, 29.25], [1.91, 14.79, 27.28], [1.74, 11.49, 37.51], [3.35, 9.87, 36.0], [1.75, 11.48, 34.3], [3.36, 9.88, 32.57], [1.73, 11.47, 30.86], [3.32, 9.83, 29.15], [1.81, 11.51, 27.48], [1.74, 8.27, 37.51], [3.35, 6.65, 36.0], [1.75, 8.26, 34.3], [3.36, 6.66, 32.57], [1.73, 8.28, 30.87], [3.34, 6.62, 29.26], [1.82, 7.93, 27.44], [1.74, 5.05, 37.51], [3.35, 3.43, 36.0], [1.75, 5.04, 34.3], [3.36, 3.44, 32.57], [1.75, 5.04, 30.92], [3.35, 3.47, 29.25], [1.89, 4.94, 27.33], [1.74, 1.83, 37.51], [3.35, 0.21, 36.0], [1.75, 1.82, 34.3], [3.36, 0.22, 32.57], [1.73, 1.8, 30.85], [3.35, 0.22, 29.16], [1.8, 1.98, 27.48]], "largest_force_eV_per_A": 0.021}, "notes_on_the_results": {"warnings": ["BaCu₂O₂'s bare levels, and so the dipole, are those of its partly filled plane, and may be far from a real surface's. So may the line-up, where the crystals hardly bond.", "The joined cell has rearranged, moving an atom of O in BaCu₂O₂ by 2.0 Å, and another search could end elsewhere.", "The crystals have begun to react or mix, and the values include that. These atoms have lost at least half of their shortest bonds to their own crystal, and are bonded to the other: 2 Cu of BaCu₂O₂ (from O to Ta) and 2 O of BaCu₂O₂ (from Cu to Ta).", "Alone, the slab of BaCu₂O₂ has rearranged, moving an atom of Cu by 1.2 Å. Its bare levels are that slab's, and the work is measured against it."]}, "run_times": ["structure search with the learned potential PET-MAD and D3 (190 atoms): 368 s on 16 vCPUs (AMD EPYC).", "r²SCAN+rVV10 potentials and edges of a bulk crystal in our DFT code (10 atoms): 6 s on 16 vCPUs (AMD EPYC).", "HSE06 band edges of a bulk crystal in our DFT code (10 atoms): 7 s on 16 vCPUs (AMD EPYC).", "r²SCAN+rVV10 relaxation of a slab in our DFT code, 4 runs (70 to 190 atoms): 129 to 4,093 s each on 16 vCPUs (Intel Xeon).", "r²SCAN+rVV10 single point of a slab in our DFT code (190 atoms): 318 s on 60 vCPUs (Intel Xeon).", "r²SCAN+rVV10 single point of a slab in our DFT code, 2 runs (70 to 120 atoms): 44 to 392 s each on 16 vCPUs (Intel Xeon)."]}